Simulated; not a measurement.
{"material": "Fm-3m PbTe(111) on Pnnm InS(010)", "family": "junctions of semiconductors and insulators", "design": {"substrate": "InS", "film": "PbTe", "fit": 1}, "method": "One abrupt interface between two stoichiometric slabs in vacuum, at 0 K, with the film strained to the substrate. Indices are on the axes of each space group's standard setting. Each crystal was relaxed beforehand in r²SCAN+rVV10 in VASP. The learned potential PET-MAD ranked its faces and endings, and with D3 chose the arrangement, and but for magnetic metals and some other magnets set the film's thinning and inner displacements and each slab's far face, which DFT holds as they are. r²SCAN+rVV10 in our DFT code (PAW, 480 eV, dipole correction) relaxed up to 6 Å on each side of the interface, and the same atoms of each slab alone, for up to three pairs of endings. The values are those of the pair with the highest work of separation less the cost of its two cuts, which is the potential's less what the bare slabs gain in DFT. Band edges are those of the unstrained bulk crystals in HSE06, plus any spin–orbit shift, lined up by the atoms' potentials in each slab's middle, and followed to the interface along any field there. The spin–orbit shifts of PbTe are HSE06's own, on that build. They're how far the whole zone's edges move, against the mean potential, when the coupling is turned on. The spin–orbit shifts of InS are from r²SCAN in VASP.", "check_against_measurements": {"summary": "The valence offsets were compared with published measurements on 103 pairs, whatever face was measured, and the conduction offsets on 40, many of them derived from measured gaps. They were 0.91 and 0.93 eV off (root mean square). Half of the valence offsets were within 0.38 eV, but 19 missed by over 1 eV, and the worst by 3.9 eV. Sorted afterwards, those with a face that is said to be made neutral by a partly filled plane, or with a warning of a field, did no better than predicting no change, and those with a gap of over 6 eV were about 1.2 eV off. The work and the dipole are unchecked. About a fifth of the library was added after this comparison: most of its magnets, ordered alloys and semimetals, every crystal of over 24 atoms, and those with Pr, Nd or a noble gas.", "properties": {"valence offset": {"bar": "missed, with a mean error in a change of 0.92 eV, against a bar of 0.35 and 1.76 for predicting no change", "least_change_taken_as_resolved": "0.95 eV"}, "conduction offset": {"bar": "missed, with a mean error in a change of 0.70 eV, against a bar of 0.35 and 1.42 for predicting no change", "least_change_taken_as_resolved": "0.95 eV"}}}, "known_limit": "Our DFT code often warns that a k-mesh, which is shifted off Γ, lacks the crystal's symmetry. For 107 bulk crystals with that warning, the HSE06 gaps were within 0.1 eV of VASP's. Its effect on the slabs is untested.", "warnings": ["Nothing tests how far the two crystals would react in time, or whether this interface could be grown. Other faces, endings or oxygen contents can give very different values."], "caution": "Some of these results are doubtful; see the notes after them.", "substrate": {"formula": "InS", "space_group": "Pnnm", "lattice_lengths_A": [4.488, 10.7, 3.954], "face": "(010)", "cells_in_the_ending": 1, "outer_planes_before_relaxing": "S, In at 0.4 Å, In at 2.9 Å", "on_the_relaxed_bare_face": "each element's outermost atom lies at a depth of 0.0 Å for S and 1.0 Å for In", "hse06_gap_eV": 1.83, "r2scan_rvv10_gap_without_spin_orbit_coupling_eV": 1.48, "spin_orbit_coupling_included": true, "bare_ionisation_energy_eV": 6.87, "bare_electron_affinity_eV": 5.03}, "film": {"formula": "PbTe", "space_group": "Fm-3m", "lattice_lengths_A": [6.508, 6.508, 6.508], "face": "(111)", "cells_in_the_ending": 2, "outer_planes_before_relaxing": "Pb, Te₂ at 1.9 Å", "on_the_relaxed_bare_face": "each element's outermost atom lies at a depth of 0.0 Å for Pb and 1.4 Å for Te", "note": "The lattice lengths are the unstrained crystal's, and the bare levels the strained film's.", "hse06_gap_eV": 0.2, "r2scan_rvv10_gap_without_spin_orbit_coupling_eV": 1.03, "spin_orbit_coupling_included": true, "bare_ionisation_energy_eV": 4.25, "bare_electron_affinity_eV": 4.05}, "fit": "2 cells of PbTe(111) on 2 of InS(010), with [10-1] along [100], in 35.5 Å² and 64 atoms; the film is strained by −0.8% and −2.5% in the plane and +2.1% along its normal", "values": {"valence_offset_eV": 0.78, "conduction_offset_eV": -0.85, "work_of_separation_J_per_m2": 0.46, "shortest_distance_across_A": 2.82, "interface_dipole_eV": -1.83, "alignment": "straddling (type I), with the lower conduction edge in PbTe and the higher valence edge in PbTe"}, "standard_errors": {}, "definitions": {"valence_offset_eV": "The film's valence edge less the substrate's.", "conduction_offset_eV": "The film's conduction edge less the substrate's.", "work_of_separation_J_per_m2": "The energy to part the interface into two relaxed slabs, with the film still strained.", "shortest_distance_across_A": "The shortest distance between an atom of the substrate and one of the film.", "interface_dipole_eV": "How far joining raises the film's levels against the substrate's, from where a common vacuum level puts them."}, "search": ["the learned potential PET-MAD, with D3's dispersion, relaxed 32 placings, and has a work of separation of 0.50 J/m² for this one", "InS ends, before relaxing and in one cell of its face, in S, In at 0.4 Å, In at 2.9 Å", "PbTe(111) is made neutral by a partly filled outer plane, and ends, before relaxing and in 2 cells of its face, in Pb, Te₂ at 1.9 Å"], "other_endings": [], "bonding": "shortest distance across 2.82 Å (Pb–S, the film's atom first); contacts within 1.17 times their covalent radii and 0.7 Å of both atoms' shortest: Pb–S 2.8 per nm² at 2.82 Å, Te–In 2.8 per nm² at 3.06 Å, Pb–In 2.8 per nm² at 3.25 Å", "structure": {"cell_A": [[0.0, 4.488, 0.0], [-7.909, 0.0, 0.0], [0.0, 0.0, 64.0]], "symbols": "S In In S S In In S S In In S S In In S S In In S S In In S S In In S S In In S S In In S S In In S Pb Te Te Pb Pb Te Te Pb Pb Te Te Pb Pb Te Te Pb Pb Te Te Pb Pb Te Te Pb", "substrate_atoms": 40, "positions_from_the_learned_potential_A": [[-1.99, 1.84, 7.32], [-3.97, 0.79, 8.3], [-3.95, 3.92, 10.73], [-1.98, 2.33, 11.06], [-3.95, 0.08, 13.16], [-1.98, 1.68, 13.52], [-1.98, 2.8, 16.07], [-3.95, 4.4, 16.43], [-1.98, 2.16, 18.51], [-3.95, 0.56, 18.87], [-3.95, 3.93, 21.42], [-1.98, 2.33, 21.78], [-3.95, 0.08, 23.86], [-1.98, 1.68, 24.22], [-1.98, 2.8, 26.77], [-3.95, 4.4, 27.13], [-1.99, 2.16, 29.22], [-3.95, 0.52, 29.65], [-3.99, 3.99, 32.35], [-1.87, 2.51, 32.54], [-5.95, 1.84, 7.32], [-0.02, 0.79, 8.3], [-7.91, 3.92, 10.73], [-5.93, 2.33, 11.06], [0.0, 0.08, 13.16], [-5.93, 1.68, 13.52], [-5.93, 2.8, 16.07], [0.0, 4.4, 16.43], [-5.93, 2.16, 18.51], [0.0, 0.56, 18.87], [0.0, 3.93, 21.42], [-5.93, 2.33, 21.78], [0.0, 0.08, 23.86], [-5.93, 1.68, 24.22], [-5.93, 2.8, 26.77], [0.0, 4.4, 27.13], [-5.91, 2.17, 29.23], [-0.01, 0.62, 29.51], [-7.64, 3.59, 31.77], [-5.84, 2.39, 32.87], [-4.94, 2.69, 56.68], [-6.37, 0.44, 55.19], [-2.41, 2.68, 55.15], [-3.67, 0.44, 53.37], [-7.66, 2.69, 53.04], [-5.08, 2.68, 51.27], [-1.12, 0.44, 51.27], [-2.44, 2.68, 49.36], [-6.4, 0.44, 49.36], [-3.76, 0.44, 47.44], [-7.71, 2.68, 47.44], [-1.12, 0.44, 45.52], [-5.08, 2.68, 45.52], [-2.44, 2.68, 43.6], [-6.4, 0.44, 43.6], [-7.71, 2.68, 41.68], [-3.76, 0.44, 41.68], [-1.15, 0.41, 39.73], [-5.09, 2.68, 39.9], [-6.47, 0.51, 38.08], [-2.57, 2.75, 37.42], [-7.67, 2.72, 36.21], [-3.65, 0.41, 35.34], [-0.85, 0.64, 34.33]], "relaxed_positions_A": [[-1.99, 1.84, 7.32], [-3.97, 0.79, 8.3], [-3.95, 3.92, 10.73], [-1.98, 2.33, 11.06], [-3.95, 0.08, 13.16], [-1.98, 1.68, 13.52], [-1.98, 2.8, 16.07], [-3.95, 4.4, 16.43], [-1.98, 2.16, 18.51], [-3.95, 0.56, 18.87], [-3.95, 3.93, 21.42], [-1.98, 2.33, 21.78], [-3.95, 0.08, 23.86], [-1.98, 1.68, 24.22], [-1.98, 2.8, 26.77], [-3.95, 4.4, 27.13], [-2.01, 2.15, 29.21], [-3.95, 0.47, 29.67], [-3.98, 3.99, 32.4], [-1.89, 2.47, 32.55], [-5.95, 1.84, 7.32], [-0.02, 0.79, 8.3], [-7.91, 3.92, 10.73], [-5.93, 2.33, 11.06], [0.0, 0.08, 13.16], [-5.93, 1.68, 13.52], [-5.93, 2.8, 16.07], [0.0, 4.4, 16.43], [-5.93, 2.16, 18.51], [0.0, 0.56, 18.87], [0.0, 3.93, 21.42], [-5.93, 2.33, 21.78], [0.0, 0.08, 23.86], [-5.93, 1.68, 24.22], [-5.93, 2.8, 26.77], [0.0, 4.4, 27.13], [-5.9, 2.15, 29.22], [-0.01, 0.63, 29.5], [-7.68, 3.5, 31.69], [-5.86, 2.38, 32.84], [-4.95, 2.66, 56.63], [-6.37, 0.41, 55.13], [-2.42, 2.66, 55.1], [-3.67, 0.42, 53.32], [-7.66, 2.66, 52.99], [-5.08, 2.66, 51.22], [-1.13, 0.41, 51.22], [-2.45, 2.66, 49.3], [-6.4, 0.41, 49.3], [-3.76, 0.41, 47.38], [-7.72, 2.66, 47.38], [-1.13, 0.41, 45.47], [-5.08, 2.66, 45.47], [-2.45, 2.66, 43.55], [-6.4, 0.41, 43.55], [-7.72, 2.66, 41.63], [-3.76, 0.41, 41.63], [-1.2, 0.38, 39.64], [-5.05, 2.66, 39.8], [-6.46, 0.48, 38.07], [-2.51, 2.7, 37.43], [-7.63, 2.69, 36.19], [-3.63, 0.36, 35.31], [-0.79, 0.59, 34.34]], "largest_force_eV_per_A": 0.021}, "notes_on_the_results": {"warnings": ["PbTe's bare levels, and so the dipole, are those of its partly filled plane, and may be far from a real surface's. So may the line-up, where the crystals hardly bond.", "Spin–orbit coupling may close or invert PbTe's gap, so its edges may be out by a few tenths of an eV.", "The comparison with measurements had no search of the whole zone, and took every spin–orbit shift from r²SCAN, so it doesn't test how the edges of InS and PbTe are found here."]}, "run_times": ["structure search with the learned potential PET-MAD and D3 (64 atoms): 129 s on 16 vCPUs (AMD EPYC).", "r²SCAN+rVV10 potentials and edges of a bulk crystal in our DFT code, 2 runs (2 to 8 atoms): 8 to 10 s each on 16 vCPUs (Intel Xeon).", "HSE06 band edges of a bulk crystal in our DFT code, 2 runs (2 to 8 atoms): 7 to 8 s each on 16 vCPUs (AMD EPYC).", "r²SCAN+rVV10 relaxation of a slab in our DFT code, 3 runs (24 to 64 atoms): 27 to 225 s each on 16 vCPUs (AMD EPYC, Intel Xeon).", "r²SCAN+rVV10 single point of a slab in our DFT code, 3 runs (24 to 64 atoms): 63 to 155 s each on 16 vCPUs (Intel Xeon).", "HSE06 band edges of InS, at listed points and over the zone, in our DFT code (8 atoms): 11 s on 16 vCPUs (AMD EPYC).", "HSE06 band edges of PbTe, at listed points and over the zone, in our DFT code (2 atoms): 8 s on 16 vCPUs (AMD EPYC).", "HSE06 band edges of PbTe over the zone, without and with spin–orbit coupling, each started from r²SCAN, in our DFT code (2 atoms): 23 s on 16 vCPUs (Intel Xeon)."]}